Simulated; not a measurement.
{"film": "amorphous In–Ga–Zn oxide (In:Ga:Zn = 10:1:1)", "defect": "one H in an oxygen vacancy", "series": "Single H atoms in oxygen vacancies in amorphous In–Ga–Zn oxide (In:Ga:Zn = 10:1:1), from site to site", "method": "Plane-wave PAW DFT in our DFT code, at the one k-point (¼, ¼, ¼) and at the film's own fixed lattice. r²SCAN found the structures, with the middle of a smooth cutoff at 330 eV in the searches and then at 540 eV. HSE06, DD-PBE0 and HISS are single points at those structures, at 510 eV. DD-PBE0 has 1/ε∞ = 0.25 of exact exchange, by the film's calculated ε∞, and HISS is a double range-separated hybrid. An even number of electrons was relaxed without spin, and then tested for a lower magnetic state in r²SCAN, but in the hybrids only at saddles with a narrow gap. \"HSE06, relaxed\" is no single point, but has each structure converged again in HSE06. At each charge DFT relaxed starting structures about the site, and for a full shell that stayed there a learned potential proposed more. The lowest form at the site was taken, which needn't be the lowest in the cell. Where hops were searched, it then settled, step by step, into any lower minimum that it reaches with its electrons kept, either over less than 0.2 eV or, if that minimum is no hop away, by a way no higher than its lowest hop. Values are for the settled form unless they say otherwise. Only forms with the H on metal were searched, and a hydroxyl beside trapped electrons may lie lower. Further electrons count as the defect's if a metal within 4.2 Å of the H has a good share of them, so their trap may be a new bond beside it. Some starts at −1 moved metals or an O by 1 to 3 Å to make room for one, and how fast such a form arises is unknown. The learned potential followed up only the first round of those starts, and only where that gave a new or lower form. A hop moves an O or H by over 1.5 Å to another site, or changes what an H is bonded to. It keeps any trapped electrons at every minimum and saddle on its way, and in r²SCAN has a barrier back of at least 0.15 eV. Its barrier is r²SCAN's highest saddle over the start, with no zero-point energy or correction for images. Where it has several, those within 0.1 eV of that one were tested too, and some lower ones, as where its prefactor is large. Its rate adds the waiting time over any of them that lengthens the wait by a quarter or more in some method. An untested one may still be the slowest. A rate is along that one way, and counts no time in any minimum but the start. A hop's end may fall further. A single hop may be undone, so these aren't the activation energies of diffusion. Climbing-image nudged elastic bands (NEBs) ran towards the likeliest neighbouring minima. A saddle was sought at each hump, and any that converged was relaxed down both sides, until saddles, or NEBs with no hump, joined the two ends, or a few rounds had run. The lowest hops found are given, with each sort of end in turn. Rates are from harmonic transition-state theory with quantum modes and no thermal expansion, times Skodje and Truhlar's tunnelling factor for a parabolic barrier. A prefactor is one saddle's rate divided by exp(−barrier/kT), so it includes the zero-point energy, which the barrier leaves out. Every method's rate has r²SCAN's prefactor, in which any other mode within 15 cm⁻¹ of zero counts as 15. The modes are the whole cell's, at the lower cutoff. Structures and charges are r²SCAN's. In, Ga and Zn count as bonded to O within 2.65, 2.35 and 2.5 Å, and to H within 2.45, 2.2 and 2.25. A bond to O is broken or made if it passes that by 0.15 Å on both sides. Coordinates are in Å from the O, the vacant site, the H or the middle of two H.", "film's_making": "The film is modelled by 7 cubic, periodic and stoichiometric cells of 177 atoms, with no surface and no hydrogen of their own. A learned potential cooled each from a melt, at 30 K/ps from 1,900 to 700 K, at no pressure. Most compositions were cooled more slowly, but those like this one then tend to crystallise. 1 more of this film's cells was dropped for beginning to crystallise. r²SCAN relaxed the cells to zero pressure, though a cube keeps a shear stress of about 1 GPa, and aged them: it put a vacancy (neutral, and +2) or a proton at each O, or a hydride beside each metal atom, relaxed, undid that and relaxed again, and kept any form that was over 0.04 eV lower with no O–O or metal–metal bond. A wider search can still find lower ones. A sputtered or ALD film isn't made so, and its structure may differ.", "known_errors": "At 34 sites r²SCAN's search was repeated with twice the effort and another seed. Of their 50 lowest barriers, 37 stayed within 0.05 eV. The rest moved by a median of 24%, and three several-fold, mostly as the defect began in another form. At the full cutoff and with opposite finite differences, 12 hops' r²SCAN prefactors moved by 0.08 of a decade (root mean square; 20%), but the harmonic approximation itself wasn't tested. Converged again in cells eight times as large, in r²SCAN at the lower cutoff, 61 barriers moved by 0.10 eV (root mean square; 12% of their mean), and most where the defect rearranges the film widely. Nine more had saddles whose filled level lay over r²SCAN's conduction edge or within 0.3 eV of it, and at least four of those ionised. Even with their electrons kept at the defect, the nine fell by 25% on average (17% in HSE06 at those structures), and two by over 75%. At the same structures, 31 r²SCAN barriers differed in VASP by 0.05 eV (root mean square; 6%). Against the RPA at the same structures, 36 barriers of defects with H were on average 12% lower in r²SCAN, and 7 to 8% in HSE06 and DD-PBE0, while HISS's scattered by 12%. For 24 of bare vacancies, the root mean square difference was 5% in HSE06 and DD-PBE0, 10% in r²SCAN and 14% in HISS.", "lab_check": "We found no measured barrier or rate that is known to be this defect's, so these values are unchecked. Models of films' anneals and transistors' drift that were built on like calculations have missed their tests against measurements.", "cell": {"atoms": "In60 Ga6 Zn6 O105", "side_Å": 13.35, "film's_density_g/cm³": 6.57}, "site": "cell 5, site 176 (In2Ga), an O that was chosen at random, apart from its cell's others", "charges": [{"charge": "+1", "start": {"vacant_O_site_in_the_perfect_film": {"its_metals_(and_how_many_O_each_has)": "Ga at 1.84 Å (4 O), In at 2.04 Å (5 O), In at 2.14 Å (6 O)", "Bader_charge_e": -1.32, "electron's_potential_energy_over_the_mean_at_O_eV": -0.19}, "hydrogen_is": "H on metal", "hydrogen": [{"nearest_O_Å": 2.585, "its_metals": "In at 1.76 Å (4 O), In at 2.23 Å (5 O)", "Bader_charge_e": -0.39}]}, "search": "67 relaxations at neighbouring places, 40 NEBs and 53 saddles", "ionising": "It can give electrons to the conduction band, as it becomes a hydroxyl. In r²SCAN the lowest such way found has its top 2.53 eV over the start. That is only an upper bound, and has no rate, since the band lies well over its true edge at this k-point.", "hops": [{"hop": "from H on metal to a hydroxyl", "saddles_on_the_way": 4, "at_the_highest": "a rearrangement on the way", "H_moves_Å": [1.95], "film's_change": {"furthest_move": "Ga by 1.62 Å", "move_over_0.5_Å": "1 Ga, 4 O and 1 In", "bonds_broken": "1 In–O and 2 Ga–O", "bonds_made": "3 In–O and 2 Ga–O"}, "saddle": {"its_unstable_mode_moves_most": "Ga", "hydrogen": [{"nearest_O_Å": 2.624, "its_metals": "In at 1.78 Å (4 O), In at 2.38 Å (5 O)", "Bader_charge_e": -0.43}], "moving_O's_metals": "In at 2.08 Å (6 O), In at 2.14 Å (5 O), In at 2.26 Å (6 O)", "atoms_within_3.5_Å_of_the_moving_O_xyz": "O 0.00 0.00 0.00; In -1.38 -1.30 -0.86; In 1.05 1.24 -1.39; In 1.90 -0.81 0.92; O 1.79 1.06 1.86; Ga -2.29 1.49 0.63; O 2.68 -0.03 -0.97; O -2.00 0.21 -2.23; O 0.43 3.01 -0.43; O -3.10 -0.07 0.23; O -0.55 -3.09 0.20; O -0.39 -2.21 -2.46; In 0.17 1.25 3.09; O -1.49 2.32 1.99; O -1.37 -0.13 3.20", "imaginary_wavenumber_cm⁻¹": 88}, "end": {"hydrogen_is": "a hydroxyl", "hydrogen": [{"nearest_O_Å": 0.97, "next_O_Å": 2.76, "between_those_O_Å": 3.38, "nearest_O's_metals": "In at 2.14 Å (5 O), In at 2.21 Å (6 O)", "Bader_charge_e": 0.55}], "trapped_electrons": {"of_the_highest_filled_level": "In with 4 O has 28% (and gains 0.87 e), In with 5 O has 7% (and gains 0.21 e)", "closest_of_those_metals": "In–In at 3.13 Å, against 3.66 in the perfect film"}}, "end_over_the_start_eV": {"r²SCAN": -0.94, "HSE06": -0.97, "DD-PBE0": -0.96, "HISS": -0.83, "HSE06, relaxed": -0.96}, "barrier_eV": {"r²SCAN": 0.75, "HSE06": 0.8, "DD-PBE0": 0.8, "HISS": 0.87, "HSE06, relaxed": 0.81}, "barrier's_range_across_methods": {"eV": 0.12, "percent_of_their_mean": 15}, "zero-point_change_eV": -0.03, "other_saddles_that_slow_it": [{"over_r²SCAN's_highest_eV": {"r²SCAN": -0.01, "HSE06": 0.05, "DD-PBE0": 0.06, "HISS": 0.23}, "imaginary_wavenumber_cm⁻¹": 766, "zero-point_change_eV": -0.1, "prefactor_THz": {"100 °C": 110.0, "250 °C": 51.0, "400 °C": 37.0}}], "rates": {"100 °C": {"prefactor_THz": 7.3, "log10_of_the_rate_per_second": {"r²SCAN": 2.8, "HSE06": 1.9, "DD-PBE0": 1.8, "HISS": -0.7, "HSE06, relaxed": 1.8}, "range_in_decades": 3.5, "H's_rate_over_D's": 1.1}, "250 °C": {"prefactor_THz": 6.6, "log10_of_the_rate_per_second": {"r²SCAN": 5.6, "HSE06": 4.9, "DD-PBE0": 4.9, "HISS": 3.2, "HSE06, relaxed": 4.9}, "range_in_decades": 2.4, "H's_rate_over_D's": 1.1}, "400 °C": {"prefactor_THz": 6.4, "log10_of_the_rate_per_second": {"r²SCAN": 7.2, "HSE06": 6.6, "DD-PBE0": 6.6, "HISS": 5.3, "HSE06, relaxed": 6.6}, "range_in_decades": 1.8, "H's_rate_over_D's": 1.1}}, "notes": ["Its rates, and H's over D's (in r²SCAN), count the other saddle given too, while the barrier and the prefactor beside them are those of r²SCAN's highest alone. A height over it is from single points at both saddles, as the search left them, with spin tested only at a narrow gap. Relaxed HSE06 takes HSE06's."]}, {"hop": "from H on metal to a hydroxyl", "saddles_on_the_way": 3, "H_moves_Å": [1.83], "film's_change": {"furthest_move": "O by 1.07 Å", "move_over_0.5_Å": "5 O and 1 In", "bonds_broken": "3 In–O and 1 Ga–O", "bonds_made": "2 In–O and 1 Ga–O"}, "saddle": {"its_unstable_mode_moves_most": "H", "hydrogen": [{"nearest_O_Å": 1.6, "its_metals": "In at 1.90 Å (4 O)", "Bader_charge_e": -0.07}], "atoms_within_3.5_Å_of_the_moving_H_xyz": "H 0.00 0.00 0.00; O 0.31 1.46 -0.59; In -1.10 -1.19 1.00; In 1.73 0.43 1.74; In -1.11 2.24 0.71; O -2.55 0.72 0.78; O 2.80 -0.72 0.24; O 0.12 1.59 2.46; Ga 2.36 -1.67 -1.29; O 1.69 -0.49 -2.64; In 1.01 1.68 -2.59; O -2.29 0.96 -2.36; O 1.01 -2.95 -1.47; In -3.31 -0.18 -1.01", "imaginary_wavenumber_cm⁻¹": 913}, "end": {"hydrogen_is": "a hydroxyl", "hydrogen": [{"nearest_O_Å": 0.974, "next_O_Å": 2.54, "between_those_O_Å": 3.04, "nearest_O's_metals": "In at 2.16 Å (5 O), In at 2.17 Å (6 O)", "Bader_charge_e": 0.54}], "trapped_electrons": {"of_the_highest_filled_level": "In with 4 O has 28% (and gains 0.88 e), In with 5 O has 6% (and gains 0.16 e)", "closest_of_those_metals": "In–In at 3.19 Å, against 3.66 in the perfect film"}}, "end_over_the_start_eV": {"r²SCAN": -0.27, "HSE06": -0.38, "DD-PBE0": -0.36, "HISS": -0.3, "HSE06, relaxed": -0.37}, "barrier_eV": {"r²SCAN": 1.04, "HSE06": 1.1, "DD-PBE0": 1.11, "HISS": 1.3, "HSE06, relaxed": 1.11}, "barrier's_range_across_methods": {"eV": 0.26, "percent_of_their_mean": 23}, "zero-point_change_eV": -0.07, "rates": {"100 °C": {"prefactor_THz": 300.0, "log10_of_the_rate_per_second": {"r²SCAN": 0.4, "HSE06": -0.4, "DD-PBE0": -0.6, "HISS": -3.1, "HSE06, relaxed": -0.5}, "range_in_decades": 3.5, "H's_rate_over_D's": 2.5}, "250 °C": {"prefactor_THz": 150.0, "log10_of_the_rate_per_second": {"r²SCAN": 4.1, "HSE06": 3.6, "DD-PBE0": 3.5, "HISS": 1.7, "HSE06, relaxed": 3.5}, "range_in_decades": 2.5, "H's_rate_over_D's": 1.9}, "400 °C": {"prefactor_THz": 120.0, "log10_of_the_rate_per_second": {"r²SCAN": 6.2, "HSE06": 5.8, "DD-PBE0": 5.7, "HISS": 4.3, "HSE06, relaxed": 5.8}, "range_in_decades": 1.9, "H's_rate_over_D's": 1.7}}}, {"hop": "H moves among the metals", "saddles_on_the_way": 2, "at_the_highest": "a rearrangement on the way", "H_moves_Å": [3.92], "film's_change": {"furthest_move": "O by 1.12 Å", "move_over_0.5_Å": "1 O and 1 In", "bonds_broken": "2 In–O", "bonds_made": "1 In–O"}, "saddle": {"its_unstable_mode_moves_most": "O", "hydrogen": [{"nearest_O_Å": 2.364, "its_metals": "In at 2.02 Å (5 O), In at 2.12 Å (4 O), In at 2.21 Å (5 O)", "Bader_charge_e": -0.49}], "moving_O's_metals": "In at 2.00 Å (6 O), In at 2.03 Å (5 O)", "atoms_within_3.5_Å_of_the_moving_O_xyz": "O 0.00 0.00 0.00; In 0.70 -1.21 1.42; In 0.93 1.73 0.49; H -0.63 2.05 1.72; O 2.24 -1.96 -0.08; O -0.88 2.87 -0.60; In 2.64 -0.44 -1.52; O 1.97 0.89 2.24; O 2.55 1.59 -0.92; O -0.95 -0.46 2.98; O 1.21 0.08 -2.93; O -0.30 -3.02 0.93; In -2.29 0.78 2.09; O -2.07 0.57 -2.43; Ga -1.23 2.23 -2.29", "imaginary_wavenumber_cm⁻¹": 107}, "end": {"hydrogen_is": "H on metal", "hydrogen": [{"nearest_O_Å": 2.444, "its_metals": "In at 1.88 Å (5 O), In at 2.07 Å (5 O)", "Bader_charge_e": -0.49}]}, "end_over_the_start_eV": {"r²SCAN": 1.2, "HSE06": 1.17, "DD-PBE0": 1.17, "HISS": 1.24, "HSE06, relaxed": 1.16}, "barrier_eV": {"r²SCAN": 1.67, "HSE06": 1.64, "DD-PBE0": 1.65, "HISS": 1.72, "HSE06, relaxed": 1.63}, "barrier's_range_across_methods": {"eV": 0.09, "percent_of_their_mean": 5}, "zero-point_change_eV": -0.03, "rates": {"100 °C": {"prefactor_THz": 81.0, "log10_of_the_rate_per_second": {"r²SCAN": -8.6, "HSE06": -8.3, "DD-PBE0": -8.4, "HISS": -9.3, "HSE06, relaxed": -8.1}, "range_in_decades": 1.2, "H's_rate_over_D's": 1.2}, "250 °C": {"prefactor_THz": 74.0, "log10_of_the_rate_per_second": {"r²SCAN": -2.2, "HSE06": -2.0, "DD-PBE0": -2.0, "HISS": -2.7, "HSE06, relaxed": -1.8}, "range_in_decades": 0.8, "H's_rate_over_D's": 1.1}, "400 °C": {"prefactor_THz": 70.0, "log10_of_the_rate_per_second": {"r²SCAN": 1.3, "HSE06": 1.5, "DD-PBE0": 1.5, "HISS": 1.0, "HSE06, relaxed": 1.6}, "range_in_decades": 0.6, "H's_rate_over_D's": 1.1}}}]}], "note_on_the_runs": "A run of rough relaxations has up to four, with the time of all and the steps of the longest.", "run_times": ["rough r²SCAN relaxations of a search, in our DFT code, 24 runs (177 atoms): 278 to 500 s each on 8 vCPUs (AMD EPYC, Intel Xeon).", "rough r²SCAN bands, with their saddles and descents, in our DFT code, 40 runs (177 atoms): 168 to 2,245 s each on 8 vCPUs (AMD EPYC, Intel Xeon).", "r²SCAN saddle search and single point, in our DFT code, 4 runs (177 atoms): 262 to 834 s each on 8 vCPUs (AMD EPYC, Intel Xeon).", "single points in HSE06, DD-PBE0, HISS, with the search for lower states, in our DFT code, 6 runs (177 atoms): 44 to 57 s each on one H100.", "HSE06 saddle search and single point, in our DFT code, 3 runs (177 atoms): 35 to 49 s each on one H100.", "r²SCAN relaxation and single point, in our DFT code, 3 runs (177 atoms): 198 to 246 s each on 8 vCPUs (AMD EPYC).", "HSE06 relaxation and single point, in our DFT code, 3 runs (177 atoms): 26 to 35 s each on one H100.", "the whole cell's rough r²SCAN force constants, by finite differences, in our DFT code, 6 runs (177 atoms): 225 to 261 s each on one H100.", "single points in r²SCAN, HSE06, DD-PBE0, HISS, with the search for lower states, in our DFT code, 3 runs (177 atoms): 43 to 52 s each on one H100."]}